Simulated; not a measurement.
{"formula": "BaLa5Se8", "space_group": "I-4", "property": "orbital make-up of the electronic states", "method": {"name": "r²SCAN+rVV10, with Löwdin's projections of the states", "program": "our DFT code", "known_error": "In our tests on 61 crystals, our DFT code and VASP agreed within 0.05 eV on a centre and 1 point on a share nine times in ten, but another choice of orbitals often changes a share by 10 to 60% of itself, and typically moves a centre by 0.1 eV, or by 0.3 for an early metal's d and 0.7 for a metal's p."}, "notes": ["Our DFT code projects the states on free atoms' orbitals, made orthogonal by Löwdin's method, and our own script averages over energy, so counts and shares are approximate.", "A shell's centre is the mean energy of the middle 80% of its filled states, over all its element's atoms, and its marks are the means around their 10% and 90% points. Its count includes its share of the bonds, so a formally empty shell has one too.", "Energies are from the Fermi level, and states are counted down to −12 eV, or −17 for Ba 5p, La 5d and Se 4p. A shell may have gaps between its marks, so its centre is a mean and needn't be a level. Weight in a distant band can pull a mark far out, and the centre too.", "Densities of states are of both spins, and are converged to about 5%, except beside narrow peaks and in dips. Those at the Fermi level are averaged over about 0.1 eV, so beside a steep edge they take in its tail.", "The rest of the states lies in shells that aren't named, such as most elements' outer s, or in no orbital, as between the atoms. Most metals' empty p shells aren't projected on, so their neighbours' counts and shares take in part of that weight.", "The empty d shell of Ba is projected on for the shares, and not for the counts.", "The d shells of Ba and La are wide enough to take in part of the neighbours' states, so their weight in the filled states and at the Fermi level can be too high.", "The f shell of La is empty in the free atom, so its count is mixed in from other states, and its weight in the filled states and at the Fermi level depends much on the projection.", "These states are calculated without spin–orbit coupling, which would split Ba 5p and Se 4p."], "values": {"filled_shells": {"Ba 5p": {"electrons_per_atom": 6.0, "centre_eV": -14.31, "lower_mark_eV": -15.0, "upper_mark_eV": -13.0}, "La 5d": {"electrons_per_atom": 1.8, "centre_eV": null, "lower_mark_eV": null, "upper_mark_eV": -2.0}, "La 4f": {"electrons_per_atom": 0.2, "centre_eV": -3.11, "lower_mark_eV": -4.9, "upper_mark_eV": -0.1}, "Se 4p": {"electrons_per_atom": 4.7, "centre_eV": -4.19, "lower_mark_eV": -5.5, "upper_mark_eV": -2.9}}, "states_at_the_fermi_level_per_eV_per_atom": 0.65, "mean_states_per_eV_per_atom_in_ranges_from_the_fermi_level": {"−1.5 to 0 eV": 0.049, "−0.3 to 0 eV": 0.24, "0 to 0.3 eV": 1.11, "0 to 1.5 eV": 3.6}, "shares_at_the_fermi_level_percent": {"La 5d": 62, "La 4f": 22, "Se 4p": 6, "Ba 5d": 4, "the rest": 6}, "states_at_the_fermi_level_per_eV_per_atom_of_its_element": {"Ba 5d": 0.39, "La 5d": 1.13, "La 4f": 0.4, "Se 4p": 0.068}}, "structure": {"cell": {"a": 9.173, "c": 9.114}, "sites": [["Ba", "2a", 0, 0, 0], ["La", "2c", 0, 0.5, 0.25], ["La", "8g", 0.1273, 0.2509, 0.6275], ["Se", "8g", 0.0748, 0.179, 0.3076], ["Se", "8g", 0.0777, 0.3338, 0.9484]], "relaxed_in": "r²SCAN+rVV10", "starting_structure": "a guess, made by putting other elements into another crystal's structure, and relaxing or resizing it with learned potentials"}, "ground_state": {"method": "r²SCAN+rVV10", "program": "our DFT code", "energy_above_hull_meV_per_atom": 7, "magnetic_order": "none"}, "notes_on_the_results": {"notes": ["Part of La 5d lies far down, among the s bands, which pull its lower mark down to −12.0 eV, and can pull its centre too, which comes out at −4.84 eV, so neither is given as a value.", "Within 1.5 eV of the Fermi level the density of states, per eV and atom and averaged over about 0.1 eV, is highest (11.81) at +1.15 eV. It stays above half of that from +0.98 to +1.33 eV. Unaveraged, it is under 0.002, as in a gap or a very light band, from about −2.44 to −0.39 eV.", "The remaining notes are on the crystal's structure and ground state.", "The ground state's Fermi level lies about 0.4 eV above a gap of about 2.1 eV, with 1 electron between them for every 14 atoms."]}, "run_times": {"this_property": ["Our DFT code, r²SCAN+rVV10 single point with density of states, 2 runs (14 atoms, 6×6×6 k-mesh, 10×10×10 k-mesh for the density of states): 67 to 94 s each on 16 vCPUs (AMD EPYC).", "Of these, the runs added for the analysis of the shells (methods run: r²SCAN+rVV10) used 18 vCPU-minutes.", "Of these, the runs added for the analysis of the Fermi level (methods run: r²SCAN+rVV10) used 25 vCPU-minutes.", "A calculation may also rest on runs that weren't added for it."]}}